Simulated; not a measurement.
{"series": "The ideal strength of diamond-cubic Si in tension along [1 1 1], with a guest on 1 of 16 Si sites", "what_changes": "the guest", "about": "These values are gathered from the members' own records, and the series may have further members that aren't given here. A pair of members is compared in the methods that have both. The methods disagree on it if two put it in opposite orders, each by more than any stated margin, and it's otherwise too close to tell if one is within that margin. Signs are counted likewise. A percentage is null where the mean size is within the margin. Agreement between methods doesn't show that they're right.", "quantities": [{"quantity": "the peak stress, in GPa", "methods_and_checks": ["The ideal strength is the first peak of the true stress against the engineering strain, along a path that keeps the cell's periodicity and the symmetry that the load leaves. It is an upper bound for a crystal with no defects, and real ones usually fail far below it. But where a guest's first peak comes at under 65% of the strain of the pure host's, its path is followed on, and a clearly higher peak is given in its place, unless the cell keeps a strain of over 5% along the load, or a change in energy of over 0.2 eV, once it's unloaded from there. Each functional followed its own path in VASP 6.6.1 (a patched build), but any value of HSE06's is an estimate from a single point. Earlier instabilities were tested only in the pure host. Values of this sort haven't been checked against measurements."], "members": [{"member": "Be", "note": "HSE06's estimate is rough, since on its coarser k-mesh the same estimate of r²SCAN's own stress is 11% off.", "r2SCAN": 21.9, "PBEsol": 21.0, "RPBE": 18.9, "HSE06": 22.9}, {"member": "B", "note": "HSE06's estimate is rough, since on its coarser k-mesh the same estimate of r²SCAN's own stress is 15% off.", "r2SCAN": 21.0, "PBEsol": 20.9, "RPBE": 18.5, "HSE06": 23.5}, {"member": "C", "note": "HSE06's estimate is rough, since on its coarser k-mesh the same estimate of r²SCAN's own stress is 11% off. In r²SCAN the structure changes abruptly, or the stress dips, just past 10.0% strain and 15.0 GPa, so its highest stress may be another form's. In PBEsol the structure changes abruptly, or the stress dips, just past 11.2% strain and 15.0 GPa, so its highest stress may be another form's. In RPBE the structure changes abruptly, or the stress dips, just past 10.0% strain and 12.7 GPa, so its highest stress may be another form's.", "r2SCAN": 17.2, "PBEsol": 16.6, "RPBE": 14.5, "HSE06": 18.3}, {"member": "N", "note": "At the highest stress, r²SCAN has a state with moments of up to 0.2 μB that is 4.3 meV an atom lower. On the same structure its stress is about 17.9 GPa, against 17.7 without spin. The guest's cell distorts with no load, and only one of that distortion's orientations to the load was followed.", "r2SCAN": 17.7, "PBEsol": 16.5, "RPBE": 14.7, "HSE06": 18.5}, {"member": "O", "note": "The guest's cell distorts with no load, and only one of that distortion's orientations to the load was followed. In the lower form two of the guest's neighbours leave it and bond to those of the next guests, which sparser guests wouldn't allow.", "r2SCAN": 17.5, "PBEsol": 16.5, "RPBE": 14.7, "HSE06": 18.7}, {"member": "Mg", "note": "HSE06's estimate is rough, since on its coarser k-mesh the same estimate of r²SCAN's own stress is 17% off. In PBEsol the structure changes abruptly, or the stress dips, just past 2.1% strain and 1.8 GPa, so its highest stress may be another form's.", "r2SCAN": 15.7, "PBEsol": 14.5, "RPBE": 13.3, "HSE06": 16.3}, {"member": "Al", "note": "HSE06's estimate is rough, since on its coarser k-mesh the same estimate of r²SCAN's own stress is 10% off.", "r2SCAN": 20.3, "PBEsol": 19.1, "RPBE": 17.5, "HSE06": 21.0}, {"member": "S", "note": "The guest's cell distorts with no load, and only one of that distortion's orientations to the load was followed. In the lower form two of the guest's neighbours leave it and bond to those of the next guests, which sparser guests wouldn't allow.", "r2SCAN": 17.1, "PBEsol": 16.0, "RPBE": 14.2, "HSE06": 18.5}, {"member": "Ti", "note": "HSE06's estimate is rough, since on its coarser k-mesh the same estimate of r²SCAN's own stress is 10% off.", "r2SCAN": 18.1, "PBEsol": 16.6, "RPBE": 15.5, "HSE06": 19.3}, {"member": "Zn", "note": "HSE06's estimate is rough, since on its coarser k-mesh the same estimate of r²SCAN's own stress is 17% off.", "r2SCAN": 19.7, "PBEsol": 18.8, "RPBE": 16.4, "HSE06": 19.8}, {"member": "Ga", "note": "HSE06's estimate is rough, since on its coarser k-mesh the same estimate of r²SCAN's own stress is 9% off.", "r2SCAN": 20.8, "PBEsol": 19.7, "RPBE": 17.6, "HSE06": 21.4}, {"member": "Ge", "note": "HSE06's estimate is rough, since on its coarser k-mesh the same estimate of r²SCAN's own stress is 10% off.", "r2SCAN": 20.9, "PBEsol": 19.8, "RPBE": 17.8, "HSE06": 21.7}, {"member": "As", "r2SCAN": 17.6, "PBEsol": 17.4, "RPBE": 14.9, "HSE06": 18.4}, {"member": "Se", "note": "The guest's cell distorts with no load, and only one of that distortion's orientations to the load was followed. In the lower form two of the guest's neighbours leave it and bond to those of the next guests, which sparser guests wouldn't allow.", "r2SCAN": 16.8, "PBEsol": 15.8, "RPBE": 13.9, "HSE06": 18.4}, {"member": "In", "note": "HSE06's estimate is rough, since on its coarser k-mesh the same estimate of r²SCAN's own stress is 17% off.", "r2SCAN": 18.1, "PBEsol": 16.7, "RPBE": 15.1, "HSE06": 19.5}, {"member": "Sn", "note": "HSE06's estimate is rough, since on its coarser k-mesh the same estimate of r²SCAN's own stress is 12% off.", "r2SCAN": 19.1, "PBEsol": 18.2, "RPBE": 16.2, "HSE06": 20.8}, {"member": "Sb", "note": "HSE06's estimate is rough, since on its coarser k-mesh the same estimate of r²SCAN's own stress is 8% off.", "r2SCAN": 16.6, "PBEsol": 16.6, "RPBE": 13.9, "HSE06": 17.4}, {"member": "Te", "note": "HSE06's estimate is rough, since on its coarser k-mesh the same estimate of r²SCAN's own stress is 8% off. In PBEsol the structure changes abruptly, or the stress dips, just past 1.0% strain and 0.65 GPa, so its highest stress may be another form's. The guest's cell distorts with no load, and only one of that distortion's orientations to the load was followed. In the lower form two of the guest's neighbours leave it and bond to those of the next guests, which sparser guests wouldn't allow.", "r2SCAN": 16.1, "PBEsol": 15.7, "RPBE": 13.3, "HSE06": 17.8}, {"member": "Pb", "note": "HSE06's estimate is rough, since on its coarser k-mesh the same estimate of r²SCAN's own stress is 22% off.", "r2SCAN": 17.9, "PBEsol": 16.8, "RPBE": 14.8, "HSE06": 20.5}, {"member": "Bi", "note": "HSE06's estimate is rough, since on its coarser k-mesh the same estimate of r²SCAN's own stress is 8% off.", "r2SCAN": 15.7, "PBEsol": 15.7, "RPBE": 13.1, "HSE06": 16.6}], "agreement": {"margin": 0.2, "all methods": {"on_each_member's_sign": {"agree": 20, "disagree": 0}, "on_each_pair's_order": {"agree": 139, "disagree": 12, "too_close_to_tell": 39}}, "PBEsol against r2SCAN": {"on_each_member's_sign": {"agree": 20, "disagree": 0}, "on_each_pair's_order": {"agree": 153, "disagree": 4, "too_close_to_tell": 33}, "mean_difference": -0.845, "mean_absolute_difference_as_percent_of_the_mean_size": 4.6, "mean_absolute_difference_in_changes_between_members_as_percent_of_their_mean_size": 23.7}, "RPBE against r2SCAN": {"on_each_member's_sign": {"agree": 20, "disagree": 0}, "on_each_pair's_order": {"agree": 168, "disagree": 0, "too_close_to_tell": 22}, "mean_difference": -2.85, "mean_absolute_difference_as_percent_of_the_mean_size": 15.6, "mean_absolute_difference_in_changes_between_members_as_percent_of_their_mean_size": 12.5}, "HSE06 against r2SCAN": {"on_each_member's_sign": {"agree": 20, "disagree": 0}, "on_each_pair's_order": {"agree": 163, "disagree": 4, "too_close_to_tell": 23}, "mean_difference": 1.17, "mean_absolute_difference_as_percent_of_the_mean_size": 6.4, "mean_absolute_difference_in_changes_between_members_as_percent_of_their_mean_size": 31.5}}}, {"quantity": "the peak stress's change from the pure host's, in per cent", "methods_and_checks": ["The ideal strength is the first peak of the true stress against the engineering strain, along a path that keeps the cell's periodicity and the symmetry that the load leaves. It is an upper bound for a crystal with no defects, and real ones usually fail far below it. But where a guest's first peak comes at under 65% of the strain of the pure host's, its path is followed on, and a clearly higher peak is given in its place, unless the cell keeps a strain of over 5% along the load, or a change in energy of over 0.2 eV, once it's unloaded from there. Each functional followed its own path in VASP 6.6.1 (a patched build), but any value of HSE06's is an estimate from a single point. Earlier instabilities were tested only in the pure host. Values of this sort haven't been checked against measurements."], "members": [{"member": "Be", "note": "HSE06's estimate is rough, since on its coarser k-mesh the same estimate of r²SCAN's own stress is 11% off.", "r2SCAN": 2.3, "PBEsol": 3.9, "RPBE": 3.1}, {"member": "B", "note": "HSE06's estimate is rough, since on its coarser k-mesh the same estimate of r²SCAN's own stress is 15% off.", "r2SCAN": -1.8, "PBEsol": 3.4, "RPBE": 0.6}, {"member": "C", "note": "HSE06's estimate is rough, since on its coarser k-mesh the same estimate of r²SCAN's own stress is 11% off. In r²SCAN the structure changes abruptly, or the stress dips, just past 10.0% strain and 15.0 GPa, so its highest stress may be another form's. In PBEsol the structure changes abruptly, or the stress dips, just past 11.2% strain and 15.0 GPa, so its highest stress may be another form's. In RPBE the structure changes abruptly, or the stress dips, just past 10.0% strain and 12.7 GPa, so its highest stress may be another form's.", "r2SCAN": -19.7, "PBEsol": -17.7, "RPBE": -21.2}, {"member": "N", "note": "At the highest stress, r²SCAN has a state with moments of up to 0.2 μB that is 4.3 meV an atom lower. On the same structure its stress is about 17.9 GPa, against 17.7 without spin. The guest's cell distorts with no load, and only one of that distortion's orientations to the load was followed.", "r2SCAN": -17.3, "PBEsol": -18.2, "RPBE": -20.1}, {"member": "O", "note": "The guest's cell distorts with no load, and only one of that distortion's orientations to the load was followed. In the lower form two of the guest's neighbours leave it and bond to those of the next guests, which sparser guests wouldn't allow.", "r2SCAN": -18.2, "PBEsol": -18.4, "RPBE": -19.8}, {"member": "Mg", "note": "HSE06's estimate is rough, since on its coarser k-mesh the same estimate of r²SCAN's own stress is 17% off. In PBEsol the structure changes abruptly, or the stress dips, just past 2.1% strain and 1.8 GPa, so its highest stress may be another form's.", "r2SCAN": -26.4, "PBEsol": -28.2, "RPBE": -27.6}, {"member": "Al", "note": "HSE06's estimate is rough, since on its coarser k-mesh the same estimate of r²SCAN's own stress is 10% off.", "r2SCAN": -4.9, "PBEsol": -5.7, "RPBE": -4.9}, {"member": "S", "note": "The guest's cell distorts with no load, and only one of that distortion's orientations to the load was followed. In the lower form two of the guest's neighbours leave it and bond to those of the next guests, which sparser guests wouldn't allow.", "r2SCAN": -19.8, "PBEsol": -20.7, "RPBE": -22.5}, {"member": "Ti", "note": "HSE06's estimate is rough, since on its coarser k-mesh the same estimate of r²SCAN's own stress is 10% off.", "r2SCAN": -15.3, "PBEsol": -17.8, "RPBE": -15.8}, {"member": "Zn", "note": "HSE06's estimate is rough, since on its coarser k-mesh the same estimate of r²SCAN's own stress is 17% off.", "r2SCAN": -7.7, "PBEsol": -7.2, "RPBE": -10.6}, {"member": "Ga", "note": "HSE06's estimate is rough, since on its coarser k-mesh the same estimate of r²SCAN's own stress is 9% off.", "r2SCAN": -2.6, "PBEsol": -2.4, "RPBE": -4.2}, {"member": "Ge", "note": "HSE06's estimate is rough, since on its coarser k-mesh the same estimate of r²SCAN's own stress is 10% off.", "r2SCAN": -2.3, "PBEsol": -2.0, "RPBE": -2.9}, {"member": "As", "r2SCAN": -17.7, "PBEsol": -14.0, "RPBE": -18.7}, {"member": "Se", "note": "The guest's cell distorts with no load, and only one of that distortion's orientations to the load was followed. In the lower form two of the guest's neighbours leave it and bond to those of the next guests, which sparser guests wouldn't allow.", "r2SCAN": -21.3, "PBEsol": -21.9, "RPBE": -24.5}, {"member": "In", "note": "HSE06's estimate is rough, since on its coarser k-mesh the same estimate of r²SCAN's own stress is 17% off.", "r2SCAN": -15.4, "PBEsol": -17.4, "RPBE": -18.0}, {"member": "Sn", "note": "HSE06's estimate is rough, since on its coarser k-mesh the same estimate of r²SCAN's own stress is 12% off.", "r2SCAN": -10.5, "PBEsol": -10.2, "RPBE": -11.9}, {"member": "Sb", "note": "HSE06's estimate is rough, since on its coarser k-mesh the same estimate of r²SCAN's own stress is 8% off.", "r2SCAN": -22.5, "PBEsol": -17.8, "RPBE": -24.4}, {"member": "Te", "note": "HSE06's estimate is rough, since on its coarser k-mesh the same estimate of r²SCAN's own stress is 8% off. In PBEsol the structure changes abruptly, or the stress dips, just past 1.0% strain and 0.65 GPa, so its highest stress may be another form's. The guest's cell distorts with no load, and only one of that distortion's orientations to the load was followed. In the lower form two of the guest's neighbours leave it and bond to those of the next guests, which sparser guests wouldn't allow.", "r2SCAN": -24.5, "PBEsol": -22.3, "RPBE": -27.7}, {"member": "Pb", "note": "HSE06's estimate is rough, since on its coarser k-mesh the same estimate of r²SCAN's own stress is 22% off.", "r2SCAN": -16.2, "PBEsol": -17.0, "RPBE": -19.3}, {"member": "Bi", "note": "HSE06's estimate is rough, since on its coarser k-mesh the same estimate of r²SCAN's own stress is 8% off.", "r2SCAN": -26.5, "PBEsol": -22.5, "RPBE": -28.5}], "agreement": {"margin": 2.0, "all methods": {"on_each_member's_sign": {"agree": 18, "disagree": 0, "too_close_to_tell": 2}, "on_each_pair's_order": {"agree": 141, "disagree": 3, "too_close_to_tell": 46}}, "PBEsol against r2SCAN": {"on_each_member's_sign": {"agree": 18, "disagree": 0, "too_close_to_tell": 2}, "on_each_pair's_order": {"agree": 144, "disagree": 3, "too_close_to_tell": 43}, "mean_difference": 0.71, "mean_absolute_difference_as_percent_of_the_mean_size": 12.0, "mean_absolute_difference_in_changes_between_members_as_percent_of_their_mean_size": 25.4}, "RPBE against r2SCAN": {"on_each_member's_sign": {"agree": 19, "disagree": 0, "too_close_to_tell": 1}, "on_each_pair's_order": {"agree": 157, "disagree": 0, "too_close_to_tell": 33}, "mean_difference": -1.53, "mean_absolute_difference_as_percent_of_the_mean_size": 12.6, "mean_absolute_difference_in_changes_between_members_as_percent_of_their_mean_size": 15.8}}}]}